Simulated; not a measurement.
{"series": "Local modes of F_O–H_i(+2) across hosts", "what_changes": "the host", "about": "These values are gathered from the members' own records, and the series may have further members that aren't given here. A pair of members is compared in the methods that have both. The methods disagree on it if two put it in opposite orders, each by more than any stated margin, and it's otherwise too close to tell if one is within that margin. Signs are counted likewise. A percentage is null where the mean size is within the margin. Agreement between methods doesn't show that they're right.", "quantities": [{"quantity": "the harmonic wavenumber of the highest local vibrational mode of the defect's light atoms and their neighbours, in cm⁻¹", "methods_and_checks": ["Plane-wave PAW DFT in VASP, by finite displacements, in cells of 64 to 224 sites. Each method relaxes the defect itself, on one fixed lattice. A mode counts as local only outside the host's phonon bands, so a defect with none may still vibrate faster than one whose mode lies in a gap between them. Another method's value is for the mode that is highest in r²SCAN, though it may not be that method's own highest. It's r²SCAN's value times their ratio, which may be from a smaller cell or fewer k-points. A small v is a vacancy. For modes of H, r²SCAN passed a check against 43 measured lines, mostly stretches, in Si, Ge, III–V and II–VI compounds and oxides. Taking the anharmonic fundamental where one is given, it was 3.3% off on average and 12% at worst, and its changes between defects in one host were 15% off, with the right sign in all 61 that were over 3%. Ten of those stretches have only a harmonic value, which was 5% too high on average. With the same anharmonic shifts, HSE06 was about 4% off (mostly too high), PBEsol 6% (mostly too low) and RPBE 3%."], "members": [{"member": "anatase TiO₂", "note": "In r²SCAN it lies 303% above the host's phonon bands. The light atom with the largest share is H (94%), which is nearest to O at 0.98 Å. Its name may not fit its structure.", "r²SCAN": 3572.0, "HSE06": 3640.0, "PBEsol": 3413.0, "RPBE": 3503.0}, {"member": "litharge-type SnO", "note": "In r²SCAN it lies 525% above the host's phonon bands. The light atom with the largest share is H (94%), which is nearest to O at 0.98 Å.", "r²SCAN": 3343.0, "HSE06": 3465.0, "PBEsol": 3186.0, "RPBE": 3291.0}], "agreement": {"margin": 10.0, "all methods": {"on_each_member's_sign": {"agree": 2, "disagree": 0}, "on_each_pair's_order": {"agree": 1, "disagree": 0}}, "HSE06 against r²SCAN": {"on_each_member's_sign": {"agree": 2, "disagree": 0}, "on_each_pair's_order": {"agree": 1, "disagree": 0}, "mean_difference": 95.0, "mean_absolute_difference_as_percent_of_the_mean_size": 2.7, "mean_absolute_difference_in_changes_between_members_as_percent_of_their_mean_size": 23.6}, "PBEsol against r²SCAN": {"on_each_member's_sign": {"agree": 2, "disagree": 0}, "on_each_pair's_order": {"agree": 1, "disagree": 0}, "mean_difference": -158.0, "mean_absolute_difference_as_percent_of_the_mean_size": 4.6, "mean_absolute_difference_in_changes_between_members_as_percent_of_their_mean_size": 0.9}, "RPBE against r²SCAN": {"on_each_member's_sign": {"agree": 2, "disagree": 0}, "on_each_pair's_order": {"agree": 1, "disagree": 0}, "mean_difference": -60.5, "mean_absolute_difference_as_percent_of_the_mean_size": 1.7, "mean_absolute_difference_in_changes_between_members_as_percent_of_their_mean_size": 7.4}}}]}